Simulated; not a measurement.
{"formula": "Cu3V4Se8", "space_group": "Cm", "property": "orbital make-up of the electronic states", "method": {"name": "r²SCAN, with Löwdin's projections of the states", "program": "our DFT code", "known_error": "In our tests on 61 crystals, our DFT code and VASP agreed within 0.05 eV on a centre and 1 point on a share nine times in ten, but another choice of orbitals often changes a share by 10 to 60% of itself, and typically moves a centre by 0.1 eV, or by 0.3 for an early metal's d and 0.7 for a metal's p."}, "notes": ["Our DFT code projects the states on free atoms' orbitals, made orthogonal by Löwdin's method, and our own script averages over energy, so counts and shares are approximate.", "A shell's centre is the mean energy of the middle 80% of its filled states, over all its element's atoms, and its marks are the means around their 10% and 90% points. Its count includes its share of the bonds, so a formally empty shell has one too.", "Energies are from the Fermi level, and states are counted down to −12 eV, or −17 for V 3d and Se 4p. A shell may have gaps between its marks, so its centre is a mean and needn't be a level. Weight in a distant band can pull a mark far out, and the centre too.", "Densities of states are of both spins, and are converged to about 5%, except beside narrow peaks and in dips. Those at the Fermi level are averaged over about 0.1 eV, so beside a steep edge they take in its tail.", "The rest of the states lies in shells that aren't named, such as most elements' outer s, or in no orbital, as between the atoms. Most metals' empty p shells aren't projected on, so their neighbours' counts and shares take in part of that weight.", "These states are calculated without spin–orbit coupling, which would split Se 4p.", "The remaining notes are on the crystal's structure and ground state.", "Without a U, r²SCAN can turn an insulating sulfide or selenide with moments into a metal, as r²SCAN did GaV₄S₈ in our tests, though most such metals had no gap in HSE06 either.", "r²SCAN can give a metal moments that are too large, or that the real one lacks, and can choose the wrong order."], "values": {"filled_shells": {"Cu 3d": {"electrons_per_atom": 9.7, "centre_eV": -2.41, "lower_mark_eV": -4.0, "upper_mark_eV": -1.2}, "V 3d": {"electrons_per_atom": 3.7, "centre_eV": -1.81, "lower_mark_eV": -4.9, "upper_mark_eV": -0.3}, "Se 4p": {"electrons_per_atom": 4.7, "centre_eV": -3.41, "lower_mark_eV": -5.4, "upper_mark_eV": -1.1}}, "states_at_the_fermi_level_per_eV_per_atom": 0.2, "mean_states_per_eV_per_atom_in_ranges_from_the_fermi_level": {"−1.5 to 0 eV": 0.8, "−0.3 to 0 eV": 0.57, "0 to 0.3 eV": 0.25, "0 to 1.5 eV": 0.31}, "shares_at_the_fermi_level_percent": {"V 3d": 60, "Se 4p": 27, "Cu 3d": 10, "the rest": 3}, "states_at_the_fermi_level_per_eV_per_atom_of_its_element": {"Cu 3d": 0.099, "V 3d": 0.46, "Se 4p": 0.1}}, "structure": {"cell": {"a": 12.599, "b": 7.428, "c": 7.586, "beta": 123.94}, "sites": [["Cu", "2a", 0, 0, 0], ["Cu", "4b", 0.2464, 0.2352, 0.9895], ["V", "2a", 0.3761, 0, 0.58], ["V", "2a", 0.8311, 0, 0.565], ["V", "4b", 0.1085, 0.2745, 0.5653], ["Se", "2a", 0.0919, 0, 0.788], ["Se", "2a", 0.1275, 0, 0.3736], ["Se", "2a", 0.5983, 0, 0.3151], ["Se", "2a", 0.6113, 0, 0.8316], ["Se", "4b", 0.3549, 0.2468, 0.8085], ["Se", "4b", 0.3661, 0.2551, 0.3577]], "relaxed_in": "r²SCAN", "starting_structure": "a guess, made by putting other elements into another crystal's structure, and relaxing or resizing it with learned potentials"}, "ground_state": {"method": "r²SCAN", "program": "our DFT code", "energy_above_hull_meV_per_atom": 72, "magnetic_order": "ferromagnetic"}, "notes_on_the_results": {"notes": ["Within 1.5 eV of the Fermi level the density of states, per eV and atom and averaged over about 0.1 eV, is highest (0.99) at −1.15 eV. Within 1.5 eV of the Fermi level it is lowest (0.14) at +1.10 eV."]}, "run_times": {"this_property": ["Our DFT code, r²SCAN single point with density of states (15 atoms, 6×6×6 k-mesh, 11×11×11 k-mesh for the density of states, spin-polarised): 11 min on 16 vCPUs (Intel Xeon)."]}}